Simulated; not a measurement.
{"material": "amorphous Si₅₉Al₄₁ oxynitride with 22% N", "family": "silicate, aluminate and oxynitride glasses", "design": {"Al": 41, "Mg": 0, "Sr": 0, "La": 0, "Y": 0, "Sc": 0, "Ta": 0, "Ti": 0, "nitrogen": 22}, "nominal_atomic_percent": {"Si": 22.54, "Al": 15.67, "O": 48.2, "N": 13.59}, "method": "One small cell of this glass, which a learned potential quenched from the melt. r²SCAN in the DFT code relaxed the atoms without spin, in a cell whose volume the potential had set, and HSE06 was run on the result. A gap lies between a cell's highest filled and lowest empty levels at Γ, so tail and defect states count. The formation energy is from the elements' crystals and O₂ and N₂ molecules, with no correction. The quench is many orders of magnitude faster than any real melt's, and the glass has no hydrogen or pores, so a deposited film may be denser or lighter. This composition may crystallise, unmix or lose nitrogen when it is really melted.", "check_against_measurements": "None of these values has been checked against measurements.", "atoms_in_the_cell": {"Al": 13, "N": 11, "O": 39, "Si": 18}, "shows_crystalline_order": false, "formation_energy_ev_per_atom": -2.543, "r2scan_gap_ev": 3.833, "hse06_gap_ev": 4.793, "relaxation": {"converged": true, "steps": 9, "energy_change_ev": -0.064, "largest_force_left_ev_per_angstrom": 0.011}, "structure_from_the_learned_potential": {"cubic_cell_side_angstrom": 10.065, "positions_angstrom": {"Al": [[5.431, 6.918, 4.139], [7.616, 5.949, 6.12], [2.535, 6.855, 2.814], [5.042, 4.467, 6.264], [6.348, 9.304, 9.889], [3.623, 9.303, 7.564], [2.0, 3.646, 5.672], [5.906, 1.74, 6.529], [5.56, 7.279, 8.384], [10.062, 5.162, 1.871], [1.133, 9.494, 1.112], [7.755, 9.565, 4.99], [5.096, 9.786, 5.036]], "N": [[9.089, 9.517, 6.344], [6.92, 7.431, 9.889], [1.838, 9.692, 7.187], [8.216, 5.263, 1.491], [4.599, 5.792, 8.305], [5.776, 3.489, 7.709], [2.653, 2.891, 4.034], [5.925, 6.59, 2.377], [7.579, 1.731, 7.4], [5.654, 4.568, 0.467], [6.759, 0.018, 1.378]], "O": [[8.757, 6.431, 4.936], [4.945, 8.912, 8.86], [7.845, 9.442, 8.687], [3.697, 6.974, 4.08], [8.339, 7.895, 2.009], [1.985, 8.582, 2.478], [3.564, 3.452, 9.067], [5.031, 1.712, 2.933], [7.168, 7.207, 7.389], [9.556, 9.952, 1.093], [5.031, 2.949, 5.303], [4.835, 4.291, 3.07], [9.58, 7.261, 8.662], [8.508, 9.963, 3.523], [1.736, 0.897, 2.355], [0.835, 6.195, 3.245], [7.102, 2.654, 1.627], [5.982, 5.717, 5.439], [2.85, 2.827, 1.327], [1.873, 6.341, 8.205], [0.778, 4.839, 5.468], [2.429, 1.138, 9.279], [0.762, 5.942, 0.53], [6.523, 0.764, 5.151], [1.559, 8.401, 9.905], [1.057, 9.92, 4.624], [4.649, 0.392, 6.682], [10.002, 1.083, 8.389], [8.118, 4.518, 6.941], [3.278, 4.893, 6.323], [0.937, 7.536, 5.623], [3.683, 9.893, 4.088], [1.758, 2.449, 6.933], [7.968, 3.62, 9.411], [3.365, 5.943, 1.55], [6.219, 8.406, 4.811], [3.858, 7.66, 6.91], [4.882, 1.497, 0.327], [0.514, 3.515, 2.283]], "Si": [[0.975, 6.977, 9.414], [5.965, 1.493, 1.618], [8.294, 9.544, 2.008], [8.088, 7.764, 8.67], [1.491, 1.157, 7.858], [1.813, 2.631, 2.557], [3.232, 6.209, 7.381], [7.298, 4.031, 0.777], [8.684, 0.494, 7.64], [0.703, 9.124, 6.014], [7.521, 3.357, 7.875], [2.208, 9.853, 3.542], [0.293, 6.226, 4.859], [4.859, 5.377, 1.829], [7.338, 6.75, 1.465], [4.937, 4.304, 9.003], [3.421, 2.196, 10.045], [4.349, 2.932, 3.783]]}}, "structure_relaxed_by_dft": {"cubic_cell_side_angstrom": 10.065, "positions_angstrom": {"Al": [[5.423, 6.929, 4.13], [7.632, 5.934, 6.112], [2.537, 6.826, 2.814], [5.044, 4.484, 6.258], [6.35, 9.302, 9.893], [3.615, 9.291, 7.548], [1.991, 3.652, 5.683], [5.896, 1.748, 6.525], [5.595, 7.255, 8.44], [10.057, 5.146, 1.866], [1.127, 9.46, 1.125], [7.763, 9.59, 4.97], [5.101, 9.801, 5.016]], "N": [[9.091, 9.541, 6.335], [6.933, 7.435, 9.895], [1.832, 9.695, 7.2], [8.224, 5.257, 1.488], [4.598, 5.798, 8.306], [5.768, 3.498, 7.701], [2.641, 2.903, 4.034], [5.914, 6.597, 2.374], [7.563, 1.731, 7.404], [5.663, 4.57, 0.466], [6.757, 0.011, 1.388]], "O": [[8.759, 6.447, 4.925], [4.951, 8.902, 8.854], [7.862, 9.448, 8.695], [3.692, 6.941, 4.082], [8.324, 7.89, 2.046], [1.974, 8.563, 2.49], [3.551, 3.472, 9.09], [5.031, 1.719, 2.928], [7.191, 7.195, 7.402], [9.551, 9.91, 1.067], [5.014, 2.96, 5.298], [4.815, 4.303, 3.067], [9.599, 7.284, 8.678], [8.532, 9.99, 3.511], [1.706, 0.881, 2.367], [0.833, 6.172, 3.251], [7.105, 2.654, 1.622], [5.991, 5.727, 5.432], [2.85, 2.816, 1.349], [1.869, 6.334, 8.199], [0.748, 4.829, 5.481], [2.439, 1.151, 9.279], [0.764, 5.948, 0.538], [6.521, 0.787, 5.135], [1.593, 8.389, 9.914], [1.07, 9.924, 4.642], [4.646, 0.385, 6.672], [9.999, 1.122, 8.378], [8.127, 4.503, 6.929], [3.276, 4.909, 6.315], [0.937, 7.538, 5.616], [3.681, 9.865, 4.073], [1.778, 2.442, 6.931], [7.958, 3.617, 9.406], [3.364, 5.932, 1.543], [6.221, 8.427, 4.775], [3.827, 7.666, 6.885], [4.889, 1.518, 0.319], [0.496, 3.495, 2.287]], "Si": [[0.992, 6.973, 9.418], [5.973, 1.496, 1.617], [8.301, 9.534, 2.016], [8.108, 7.77, 8.672], [1.489, 1.166, 7.864], [1.797, 2.619, 2.568], [3.237, 6.223, 7.381], [7.306, 4.026, 0.773], [8.684, 0.512, 7.639], [0.702, 9.123, 6.021], [7.516, 3.358, 7.874], [2.203, 9.834, 3.544], [0.292, 6.225, 4.86], [4.855, 5.377, 1.821], [7.339, 6.741, 1.483], [4.934, 4.305, 9.006], [3.422, 2.204, 10.056], [4.342, 2.938, 3.769]]}}, "run_times": ["a learned potential's quench at 7 K/ps in LAMMPS, 4 melts to a run, 4 runs (398 to 403 atoms): 2,963 to 3,279 s each on 4 vCPUs (Intel Xeon).", "a learned potential's quench of 6 small cells in LAMMPS (81 atoms): 175 s on 4 vCPUs (Intel Xeon).", "r²SCAN relaxation, 6 runs (79 to 81 atoms): 22 to 72 s each on 16 vCPUs (AMD EPYC, Intel Xeon).", "r²SCAN single point, 6 runs (79 to 81 atoms): 5 to 12 s each on 16 vCPUs (AMD EPYC, Intel Xeon).", "HSE06 single point, 6 runs (79 to 81 atoms): 13 to 32 s each on 16 vCPUs (Intel Xeon)."]}